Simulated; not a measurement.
{"solid": "AlB2", "about": "A crystal that was tested as a rival to conductors in their atomic layer deposition. It may be unstable, or no solid at these temperatures. It was relaxed from a database's structure, with no shaking. No other forms were searched, so this needn't be the lowest or the usual one.", "method": "Plane-wave PAW DFT, with no Hubbard U or spin–orbit coupling. rev-vdW-DF2 made the structures, and the other functionals are single points on those. Each energy had a search for lower electronic states, and is extrapolated to no smearing. optB88-vdW is close kin to rev-vdW-DF2, so their agreement shows little, and RPBE has no dispersion, which leaves layered and molecular crystals strained or unbound. Every functional's thermal terms come from rev-vdW-DF2's harmonic phonons (by phonopy), at a fixed volume, with no electronic, magnetic or configurational entropy. Melting, sublimation and other changes of phase are ignored.", "lab_check": "This sort of solid hasn't been checked against measurements here.", "formation_in_eV_an_atom": {"from": "solid Al and α-boron", "static_energy": {"rev-vdW-DF2": -0.047, "r²SCAN+rVV10": -0.053, "optB88-vdW": -0.037, "RPBE": -0.035}, "agreement_on_that": "The methods agree on the sign, and range over 0.02 eV an atom, or 42% of their mean.", "enthalpy_at_298_K": {"rev-vdW-DF2": -0.055, "r²SCAN+rVV10": -0.061, "optB88-vdW": -0.045, "RPBE": -0.043}, "free_energy_at_200_°C": {"rev-vdW-DF2": -0.054, "r²SCAN+rVV10": -0.06, "optB88-vdW": -0.044, "RPBE": -0.042}, "free_energy_at_300_°C": {"rev-vdW-DF2": -0.054, "r²SCAN+rVV10": -0.06, "optB88-vdW": -0.044, "RPBE": -0.042}, "free_energy_at_400_°C": {"rev-vdW-DF2": -0.054, "r²SCAN+rVV10": -0.06, "optB88-vdW": -0.045, "RPBE": -0.042}}, "in_rev-vdW-DF2": {"space_group": "P6/mmm (191)", "volume_in_Å³_an_atom": 8.56, "shortest_distances_in_Å": {"Al–Al": 3.004, "Al–B": 2.389, "B–B": 1.735}, "structure": {"cell": {"a_Å": 3.004, "b_Å": 3.004, "c_Å": 3.286, "alpha": 90.0, "beta": 90.0, "gamma": 120.0}, "fractional_positions": "Al 0.0000 0.0000 0.0000; B 0.6667 0.3333 0.5000; B 0.3333 0.6667 0.5000"}, "phonons": {"atoms_in_the_supercell": 54, "highest_in_cm⁻¹_with_no_LO–TO_splitting": 985, "zero_point_energy_in_eV_an_atom": 0.091, "entropy_at_298_K_in_J/K_a_mole_of_formula_units": 38.2}}, "run_times": ["rev-vdW-DF2 relaxation of a crystal (3 atoms): 4 s on 16 vCPUs (AMD EPYC).", "rev-vdW-DF2 single point, with a search for lower electronic states (3 atoms): 5 s on 16 vCPUs (AMD EPYC).", "r²SCAN+rVV10 single point, with a search for lower electronic states (3 atoms): 6 s on 16 vCPUs (AMD EPYC).", "optB88-vdW single point, with a search for lower electronic states (3 atoms): 4 s on 16 vCPUs (AMD EPYC).", "RPBE single point, with a search for lower electronic states (3 atoms): 4 s on 16 vCPUs (AMD EPYC).", "rev-vdW-DF2 forces for phonopy's finite displacements, in the DFT code (54 atoms): 17 s on 16 vCPUs (AMD EPYC)."]}